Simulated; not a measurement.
{"series": "Cu clusters on bare TiC(100)", "what_changes": "the number of atoms", "about": "These values are gathered from the members' own records, and the series may have further members that aren't given here. A pair of members is compared in the methods that have both. The methods disagree on it if two put it in opposite orders, each by more than any stated margin, and it's otherwise too close to tell if one is within that margin. Signs are counted likewise. A percentage is null where the mean size is within the margin. Agreement between methods doesn't show that they're right.", "quantities": [{"quantity": "heaped less flat, for the whole cluster (positive if flat is lower), in eV", "methods_and_checks": ["Slab DFT in our DFT code, on the lowest flat and heaped clusters that a search with learned potentials and DFT found. Each semilocal method relaxed those, and any hybrid's or VASP's values are single points. A positive binding is a gain. One that breaks or much stretches a bond of the slab counts as reacted, and is used only where no other was found, or where most clusters react. A cluster is heaped if an atom sits on top of others, or stands over 1.2 Å above one and clearly further from the slab, so an upright one counts. Any other is called flat, and can be tilted, puckered or even three-dimensional. Either may be a saddle. This method missed our own marks against measurements. In r²SCAN+rVV10, dimers' binding on metals had a median error of 47% (0.09 eV; always guessing the measured median gives 34%), too strong in 6 of 14, with the right sign in 10 of 11 changes over 0.1 eV. Lone atoms' binding, nearly all on metals, had a median error of 26% (0.53 eV; always guessing the measured median gives 15%), too strong in 21 of 26, with the right sign in 48 of 62 changes over 0.1 eV. Whether the flat cluster of six is the lower gave the observed wetting in 50 of 59 pairs, and wrongly said 'wets' in 9 and 'does not wet' in 0, while guessing that metals alone are wetted gets 50. No nitride, silica or passivated face was among these. The search can miss a form's lowest cluster, and the slab, its mesh or a sheet's cell can be too small. A search of twice the effort from another seed, on 25 random pairs whose surface mostly stays intact, ended over 0.1 eV lower for 8 of 129 structures and as much higher for 1 (by at most 1.2 eV, or 11% of that one's binding against free atoms). It found 6 forms that the first hadn't, and missed 3. With a denser mesh (and a metal one layer thicker) or a wider sheet, the binding per atom of 12 clusters of four against free atoms moved by at most 0.09 eV (2%). Heaped less flat moved by at most 0.11 eV (10% of its mean size), but for one case whose new search missed the lowest heap, by 2.0 eV."], "members": [{"member": "2 atoms", "r²SCAN+rVV10": 1.21, "RPBE": 0.57}, {"member": "3 atoms", "r²SCAN+rVV10": 0.37, "RPBE": -0.02, "PBEsol": 0.41}, {"member": "4 atoms", "r²SCAN+rVV10": 0.51, "RPBE": 0.14, "PBEsol": 0.54}, {"member": "5 atoms", "r²SCAN+rVV10": -0.12, "RPBE": -0.27, "PBEsol": -0.09}, {"member": "6 atoms", "r²SCAN+rVV10": 0.23, "RPBE": 0.0, "PBEsol": 0.28}], "agreement": {"margin": 0.05, "all methods": {"on_each_member's_sign": {"agree": 3, "disagree": 0, "too_close_to_tell": 2}, "on_each_pair's_order": {"agree": 9, "disagree": 0, "too_close_to_tell": 1}}, "RPBE against r²SCAN+rVV10": {"on_each_member's_sign": {"agree": 3, "disagree": 0, "too_close_to_tell": 2}, "on_each_pair's_order": {"agree": 9, "disagree": 0, "too_close_to_tell": 1}, "mean_difference": -0.356, "mean_absolute_difference_as_percent_of_the_mean_size": 73.0, "mean_absolute_difference_in_changes_between_members_as_percent_of_their_mean_size": 38.8}, "PBEsol against r²SCAN+rVV10": {"on_each_member's_sign": {"agree": 4, "disagree": 0}, "on_each_pair's_order": {"agree": 6, "disagree": 0}, "mean_difference": 0.0375, "mean_absolute_difference_as_percent_of_the_mean_size": 12.2, "mean_absolute_difference_in_changes_between_members_as_percent_of_their_mean_size": 3.4}}}, {"quantity": "binding of the last atom, against a lone adatom, in eV", "methods_and_checks": ["Slab DFT in our DFT code, on the lowest flat and heaped clusters that a search with learned potentials and DFT found. Each semilocal method relaxed those, and any hybrid's or VASP's values are single points. A positive binding is a gain. One that breaks or much stretches a bond of the slab counts as reacted, and is used only where no other was found, or where most clusters react. A cluster is heaped if an atom sits on top of others, or stands over 1.2 Å above one and clearly further from the slab, so an upright one counts. Any other is called flat, and can be tilted, puckered or even three-dimensional. Either may be a saddle. This method missed our own marks against measurements. In r²SCAN+rVV10, dimers' binding on metals had a median error of 47% (0.09 eV; always guessing the measured median gives 34%), too strong in 6 of 14, with the right sign in 10 of 11 changes over 0.1 eV. Lone atoms' binding, nearly all on metals, had a median error of 26% (0.53 eV; always guessing the measured median gives 15%), too strong in 21 of 26, with the right sign in 48 of 62 changes over 0.1 eV. Whether the flat cluster of six is the lower gave the observed wetting in 50 of 59 pairs, and wrongly said 'wets' in 9 and 'does not wet' in 0, while guessing that metals alone are wetted gets 50. No nitride, silica or passivated face was among these. The search can miss a form's lowest cluster, and the slab, its mesh or a sheet's cell can be too small. A search of twice the effort from another seed, on 25 random pairs whose surface mostly stays intact, ended over 0.1 eV lower for 8 of 129 structures and as much higher for 1 (by at most 1.2 eV, or 11% of that one's binding against free atoms). It found 6 forms that the first hadn't, and missed 3. With a denser mesh (and a metal one layer thicker) or a wider sheet, the binding per atom of 12 clusters of four against free atoms moved by at most 0.09 eV (2%). Heaped less flat moved by at most 0.11 eV (10% of its mean size), but for one case whose new search missed the lowest heap, by 2.0 eV."], "members": [{"member": "2 atoms", "r²SCAN+rVV10": 0.76, "RPBE": 0.6, "PBEsol": 0.72}, {"member": "3 atoms", "r²SCAN+rVV10": 1.04, "RPBE": 0.96, "PBEsol": 1.1}, {"member": "4 atoms", "r²SCAN+rVV10": 1.16, "RPBE": 0.87, "PBEsol": 1.17}, {"member": "5 atoms", "r²SCAN+rVV10": 0.69, "RPBE": 0.77, "PBEsol": 0.69}, {"member": "6 atoms", "r²SCAN+rVV10": 1.19, "RPBE": 0.82, "PBEsol": 1.22}], "agreement": {"margin": 0.05, "all methods": {"on_each_member's_sign": {"agree": 5, "disagree": 0}, "on_each_pair's_order": {"agree": 5, "disagree": 3, "too_close_to_tell": 2}}, "RPBE against r²SCAN+rVV10": {"on_each_member's_sign": {"agree": 5, "disagree": 0}, "on_each_pair's_order": {"agree": 5, "disagree": 3, "too_close_to_tell": 2}, "mean_difference": -0.164, "mean_absolute_difference_as_percent_of_the_mean_size": 20.2, "mean_absolute_difference_in_changes_between_members_as_percent_of_their_mean_size": 79.3}, "PBEsol against r²SCAN+rVV10": {"on_each_member's_sign": {"agree": 5, "disagree": 0}, "on_each_pair's_order": {"agree": 8, "disagree": 0, "too_close_to_tell": 2}, "mean_difference": 0.012, "mean_absolute_difference_as_percent_of_the_mean_size": 2.9, "mean_absolute_difference_in_changes_between_members_as_percent_of_their_mean_size": 16.4}}}, {"quantity": "energy per atom over the bulk metal, in eV", "methods_and_checks": ["Slab DFT in our DFT code, on the lowest flat and heaped clusters that a search with learned potentials and DFT found. Each semilocal method relaxed those, and any hybrid's or VASP's values are single points. A positive binding is a gain. One that breaks or much stretches a bond of the slab counts as reacted, and is used only where no other was found, or where most clusters react. A cluster is heaped if an atom sits on top of others, or stands over 1.2 Å above one and clearly further from the slab, so an upright one counts. Any other is called flat, and can be tilted, puckered or even three-dimensional. Either may be a saddle. This method missed our own marks against measurements. In r²SCAN+rVV10, dimers' binding on metals had a median error of 47% (0.09 eV; always guessing the measured median gives 34%), too strong in 6 of 14, with the right sign in 10 of 11 changes over 0.1 eV. Lone atoms' binding, nearly all on metals, had a median error of 26% (0.53 eV; always guessing the measured median gives 15%), too strong in 21 of 26, with the right sign in 48 of 62 changes over 0.1 eV. Whether the flat cluster of six is the lower gave the observed wetting in 50 of 59 pairs, and wrongly said 'wets' in 9 and 'does not wet' in 0, while guessing that metals alone are wetted gets 50. No nitride, silica or passivated face was among these. The search can miss a form's lowest cluster, and the slab, its mesh or a sheet's cell can be too small. A search of twice the effort from another seed, on 25 random pairs whose surface mostly stays intact, ended over 0.1 eV lower for 8 of 129 structures and as much higher for 1 (by at most 1.2 eV, or 11% of that one's binding against free atoms). It found 6 forms that the first hadn't, and missed 3. With a denser mesh (and a metal one layer thicker) or a wider sheet, the binding per atom of 12 clusters of four against free atoms moved by at most 0.09 eV (2%). Heaped less flat moved by at most 0.11 eV (10% of its mean size), but for one case whose new search missed the lowest heap, by 2.0 eV."], "members": [{"member": "2 atoms", "r²SCAN+rVV10": 1.14, "RPBE": 0.94, "PBEsol": 1.09}, {"member": "3 atoms", "r²SCAN+rVV10": 0.92, "RPBE": 0.72, "PBEsol": 0.84}, {"member": "4 atoms", "r²SCAN+rVV10": 0.78, "RPBE": 0.63, "PBEsol": 0.7}, {"member": "5 atoms", "r²SCAN+rVV10": 0.79, "RPBE": 0.6, "PBEsol": 0.71}, {"member": "6 atoms", "r²SCAN+rVV10": 0.71, "RPBE": 0.57, "PBEsol": 0.63}], "agreement": {"margin": 0.04, "all methods": {"on_each_member's_sign": {"agree": 5, "disagree": 0}, "on_each_pair's_order": {"agree": 8, "disagree": 0, "too_close_to_tell": 2}}, "RPBE against r²SCAN+rVV10": {"on_each_member's_sign": {"agree": 5, "disagree": 0}, "on_each_pair's_order": {"agree": 8, "disagree": 0, "too_close_to_tell": 2}, "mean_difference": -0.176, "mean_absolute_difference_as_percent_of_the_mean_size": 20.3, "mean_absolute_difference_in_changes_between_members_as_percent_of_their_mean_size": 17.0}, "PBEsol against r²SCAN+rVV10": {"on_each_member's_sign": {"agree": 5, "disagree": 0}, "on_each_pair's_order": {"agree": 9, "disagree": 0, "too_close_to_tell": 1}, "mean_difference": -0.074, "mean_absolute_difference_as_percent_of_the_mean_size": 8.5, "mean_absolute_difference_in_changes_between_members_as_percent_of_their_mean_size": 6.0}}}]}